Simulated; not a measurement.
{"material": "P4₂/mnm MoO₂(001) on Pnma Mg₂SiO₄(010)", "family": "metals on semiconductors and insulators", "design": {"substrate": "Mg2SiO4", "film": "MoO2 P4_2/mnm", "fit": 1}, "method": "One abrupt interface between two stoichiometric slabs in vacuum, at 0 K, with the film strained to the substrate. Indices are on the axes of each space group's standard setting. Each crystal was relaxed beforehand in r²SCAN+rVV10 in VASP. The learned potential PET-MAD ranked its faces and endings, and with D3 chose the arrangement, and but for magnetic metals and some other magnets set the film's thinning and inner displacements and each slab's far face, which DFT holds as they are. r²SCAN+rVV10 in our DFT code (PAW, 480 eV, dipole correction) relaxed up to 6 Å on each side of the interface, and the same atoms of each slab alone, for up to three pairs of endings. The values are those of the pair with the highest work of separation less the cost of its two cuts, which is the potential's less what the bare slabs gain in DFT. Band edges are those of the unstrained bulk crystals in HSE06, plus any spin–orbit shift from r²SCAN in VASP, lined up by the atoms' potentials in each slab's middle, and followed to the interface along any field there.", "check_against_measurements": {"summary": "The barriers were compared with published measurements on 249 pairs, whatever face was measured and with a pair's two barriers related by its measured gap, and were 0.45 eV off for electrons and 0.53 for holes (root mean square), with the largest misses on wide gaps. Their differences between two substrates under one metal beat predicting none, though for electrons only narrowly without the gaps of over 5 eV, but those between two metals on one substrate didn't: they were 0.44 eV off against 0.38, though 70% of those measured at 0.2 eV or more had the right sign. The works were compared with those of 62 pairs, mostly from liquid drops on ceramics or glass and then raised by 28% (the median by which the solid metals' calculated surface energies exceed their liquids' measured surface tensions), and were 0.76 J/m² too high on average, most of all on nitrides, SiC and diamond, and their differences were worse than predicting none (1.04 against 0.54 J/m²). The dipole is unchecked. Where two metals' barriers were calculated to differ by 0.65 eV or more, the measured difference was typically a third of that, so a ranking of metals is the calculation's, and may not hold in real contacts. The 25 electron barriers that were calculated at 0.6 eV or less, with 1.5 eV or more for holes, were 0.5 eV too low on average. About a fifth of the library was added after this comparison: most of its magnets, ordered alloys and semimetals, every crystal of over 24 atoms, and those with Pr, Nd or a noble gas. Eleven electron barriers with those metals, seven of them Cr's, were then 0.77 eV off, or 0.43 without Cr on BN, which was 2.2 eV too low. Three more were stopped unfinished.", "properties": {"electron barrier": {"bar": "missed, with an error in a change of substrate of 0.63 eV, against a bar of 0.40 and 1.31 for predicting no change", "least_change_taken_as_resolved": "0.65 eV"}, "hole barrier": {"bar": "missed, with an error in a change of substrate of 0.80 eV, against a bar of 0.40 and 1.71 for predicting no change", "least_change_taken_as_resolved": "0.8 eV"}}, "failed": {"a barrier's change between two metals on one substrate": "an error of 0.44 eV, against a bar of 0.40 and 0.38 for predicting no change", "work of separation": "an error in a change of 1.04 J/m², against a bar of 0.45 and 0.54 for predicting no change"}}, "known_limit": "Against measurements of liquid metals on crystals with a gap, this method's works of separation did worse than predicting no change. They are those of ideal, clean faces, and can be many times the measured ones, above all on diamond, SiC and nitrides.", "warnings": ["MoO₂ is taken to have no magnetic order, and so has no spin here, whether or not r²SCAN would give it a moment.", "Only those faces of Mg₂SiO₄ that have small cells were tried, so it may have one of lower energy.", "Nothing tests how far the two crystals would react in time, or whether this interface could be grown. Other faces, endings or oxygen contents can give very different values."], "caution": "Some of these results are doubtful; see the notes after them.", "substrate": {"formula": "Mg2SiO4", "space_group": "Pnma", "lattice_lengths_A": [10.116, 5.941, 4.739], "face": "(010)", "cells_in_the_ending": 1, "outer_planes_before_relaxing": "MgO₂, Mg₂Si₂O₄ at 1.5 Å, Mg₂O₂ at 2.9 Å (the cut goes through a plane of Mg₂O₄, and leaves it partly filled, with MgO₂)", "on_the_relaxed_bare_face": "each element's outermost atom lies at a depth of 0.0 Å for O, 0.2 Å for Mg and 1.3 Å for Si", "hse06_gap_eV": 6.78, "r2scan_rvv10_gap_without_spin_orbit_coupling_eV": 5.67, "spin_orbit_coupling_included": false, "bare_ionisation_energy_eV": 7.76, "bare_electron_affinity_eV": 0.98}, "film": {"formula": "MoO2", "space_group": "P4_2/mnm", "lattice_lengths_A": [4.912, 4.912, 2.706], "face": "(001)", "cells_in_the_ending": 1, "outer_planes_before_relaxing": "MoO₂, MoO₂ at 1.4 Å, MoO₂ at 2.7 Å", "on_the_relaxed_bare_face": "each element's outermost atom lies at a depth of 0.0 Å for O and 0.2 Å for Mo", "note": "The lattice lengths are the unstrained crystal's, and the bare levels the strained film's.", "bare_work_function_eV": 4.32}, "fit": "2 cells of MoO₂(001) on 1 of Mg₂SiO₄(010), with [100] along [001], in 47.9 Å² and 152 atoms; the film is strained by +3.0% and −3.5% in the plane and +0.4% along its normal", "values": {"electron_barrier_eV": 2.55, "hole_barrier_eV": 4.23, "work_of_separation_J_per_m2": 1.95, "shortest_distance_across_A": 1.94, "interface_dipole_eV": 0.79}, "standard_errors": {}, "definitions": {"electron_barrier_eV": "The substrate's conduction edge less the Fermi level.", "hole_barrier_eV": "The Fermi level less the substrate's valence edge.", "work_of_separation_J_per_m2": "The energy to part the interface into two relaxed slabs, with the film still strained.", "shortest_distance_across_A": "The shortest distance between an atom of the substrate and one of the film.", "interface_dipole_eV": "How far joining raises the film's levels against the substrate's, from where a common vacuum level puts them."}, "search": ["the learned potential PET-MAD, with D3's dispersion, relaxed 32 placings, and has a work of separation of 1.92 J/m² for this one", "Mg₂SiO₄ ends, before relaxing and in one cell of its face, in MgO₂, Mg₂Si₂O₄ at 1.5 Å, Mg₂O₂ at 2.9 Å (the cut goes through a plane of Mg₂O₄, and leaves it partly filled, with MgO₂)", "MoO₂ ends, before relaxing and in one cell of its face, in MoO₂, MoO₂ at 1.4 Å, MoO₂ at 2.7 Å"], "other_endings": [], "bonding": "shortest distance across 1.94 Å (O–Mg, the film's atom first); contacts within 1.17 times their covalent radii and 0.7 Å of both atoms' shortest: O–Mg 4.2 per nm² at 1.94–2.04 Å, Mo–O 4.2 per nm² at 2.05–2.19 Å", "structure": {"cell_A": [[4.739, 0.0, 0.0], [0.0, 10.116, 0.0], [0.0, 0.0, 46.08]], "symbols": "Mg O O Mg Mg Si Si O O O O O O Mg Mg O O Mg Mg Si Si O O O O O O Mg Mg O O Mg Mg Si Si O O O O O O Mg Mg O O Mg Mg Si Si O O O O O O Mg Mg O O Mg Mg Si Si O O O O O O Mg Mg O O Mg Mg Si Si O O O O O O Mg Mg O O Mg Mg Si Si O O O O O O Mg Mo O O Mo O O Mo O O Mo O O Mo O O Mo O O Mo O O Mo O O Mo O O Mo O O Mo O O Mo O O Mo O O Mo O O Mo O O Mo O O Mo O O Mo O O", "substrate_atoms": 98, "positions_from_the_learned_potential_A": [[2.09, 5.65, 6.72], [1.82, 7.7, 6.88], [1.06, 3.77, 6.58], [0.11, 7.46, 8.3], [2.24, 2.26, 7.97], [2.21, 9.01, 7.84], [0.25, 4.17, 7.91], [0.85, 5.67, 8.21], [1.59, 0.41, 7.69], [3.81, 9.07, 7.97], [3.36, 4.26, 7.84], [0.95, 3.33, 9.15], [1.42, 8.57, 9.27], [0.12, 0.09, 9.22], [2.31, 5.0, 9.5], [3.62, 6.71, 9.68], [3.43, 1.7, 9.59], [0.03, 2.77, 10.92], [2.36, 7.91, 10.91], [2.75, 0.95, 10.89], [4.37, 5.99, 10.94], [3.67, 4.49, 10.92], [3.48, 9.59, 10.9], [1.13, 0.96, 10.87], [1.24, 5.96, 10.95], [3.43, 1.65, 12.22], [3.68, 6.71, 12.22], [2.37, 5.06, 12.41], [0.0, 0.0, 12.41], [1.31, 8.46, 12.59], [1.06, 3.4, 12.59], [4.7, 7.32, 13.89], [2.41, 2.26, 13.89], [2.02, 9.16, 13.89], [0.35, 4.11, 13.89], [1.05, 5.61, 13.89], [1.32, 0.55, 13.89], [3.64, 9.19, 13.89], [3.47, 4.13, 13.89], [1.06, 3.4, 15.19], [1.31, 8.46, 15.19], [0.0, 0.0, 15.38], [2.37, 5.06, 15.38], [3.68, 6.71, 15.56], [3.43, 1.65, 15.56], [0.04, 2.8, 16.86], [2.33, 7.85, 16.86], [2.72, 0.95, 16.86], [4.39, 6.01, 16.86], [3.69, 4.51, 16.86], [3.42, 9.57, 16.86], [1.1, 0.93, 16.86], [1.27, 5.98, 16.86], [3.43, 1.65, 18.16], [3.68, 6.71, 18.16], [2.37, 5.06, 18.35], [0.0, 0.0, 18.35], [1.31, 8.46, 18.53], [1.06, 3.4, 18.53], [4.7, 7.32, 19.83], [2.41, 2.26, 19.83], [2.02, 9.16, 19.83], [0.35, 4.11, 19.83], [1.05, 5.61, 19.83], [1.32, 0.55, 19.83], [3.64, 9.19, 19.83], [3.47, 4.13, 19.83], [1.06, 3.4, 21.13], [1.31, 8.46, 21.13], [0.0, 0.0, 21.32], [2.37, 5.06, 21.32], [3.68, 6.71, 21.5], [3.43, 1.65, 21.5], [0.05, 2.79, 22.78], [2.33, 7.89, 22.8], [2.74, 0.96, 22.83], [4.39, 5.99, 22.77], [3.69, 4.5, 22.78], [3.45, 9.59, 22.85], [1.13, 0.94, 22.83], [1.26, 5.99, 22.81], [3.46, 1.69, 24.11], [3.64, 6.68, 24.07], [2.38, 5.03, 24.3], [0.03, 0.07, 24.45], [1.34, 8.5, 24.46], [1.07, 3.47, 24.41], [0.03, 7.38, 25.5], [2.35, 2.29, 25.72], [2.06, 9.13, 25.83], [0.33, 4.1, 25.73], [0.99, 5.62, 25.78], [1.5, 0.51, 25.82], [3.67, 9.02, 25.86], [3.46, 4.16, 25.8], [0.93, 3.14, 26.9], [1.37, 8.07, 26.94], [2.16, 6.24, 27.27], [0.21, 3.57, 39.24], [3.73, 7.24, 39.5], [1.43, 4.95, 39.5], [2.59, 6.1, 38.14], [3.82, 4.6, 38.09], [1.35, 7.59, 38.09], [0.22, 3.57, 36.8], [3.71, 7.12, 36.81], [1.45, 5.08, 36.81], [2.58, 6.1, 35.57], [3.85, 4.59, 35.39], [1.31, 7.61, 35.39], [0.21, 3.57, 33.99], [3.69, 7.12, 33.99], [1.47, 5.08, 33.99], [2.58, 6.11, 32.53], [3.84, 4.59, 32.64], [1.31, 7.63, 32.61], [0.21, 3.56, 31.28], [3.73, 7.13, 31.25], [1.44, 5.07, 31.27], [2.58, 6.07, 30.04], [3.81, 4.59, 29.96], [1.35, 7.62, 29.85], [0.16, 3.54, 28.76], [3.66, 7.03, 28.39], [1.46, 5.1, 28.65], [0.21, 8.63, 39.24], [3.73, 2.18, 39.5], [1.43, 10.01, 39.5], [2.59, 1.04, 38.14], [3.82, 9.66, 38.09], [1.35, 2.54, 38.09], [0.22, 8.63, 36.8], [3.71, 2.07, 36.81], [1.45, 0.02, 36.81], [2.58, 1.04, 35.57], [3.85, 9.65, 35.39], [1.31, 2.55, 35.39], [0.21, 8.63, 33.99], [3.69, 2.06, 33.99], [1.47, 0.02, 33.99], [2.58, 1.03, 32.5], [3.84, 9.63, 32.61], [1.33, 2.54, 32.64], [0.2, 8.64, 31.18], [3.72, 2.04, 31.24], [1.42, 0.02, 31.26], [2.55, 1.04, 29.92], [3.75, 9.59, 29.87], [1.34, 2.57, 29.9], [0.23, 8.66, 28.69], [3.65, 2.16, 28.61], [1.37, 0.01, 28.68]], "relaxed_positions_A": [[2.09, 5.65, 6.72], [1.82, 7.7, 6.88], [1.06, 3.77, 6.58], [0.11, 7.46, 8.3], [2.24, 2.26, 7.97], [2.21, 9.01, 7.84], [0.25, 4.17, 7.91], [0.85, 5.67, 8.21], [1.59, 0.41, 7.69], [3.81, 9.07, 7.97], [3.36, 4.26, 7.84], [0.95, 3.33, 9.15], [1.42, 8.57, 9.27], [0.12, 0.09, 9.22], [2.31, 5.0, 9.5], [3.62, 6.71, 9.68], [3.43, 1.7, 9.59], [0.03, 2.77, 10.92], [2.36, 7.91, 10.91], [2.75, 0.95, 10.89], [4.37, 5.99, 10.94], [3.67, 4.49, 10.92], [3.48, 9.59, 10.9], [1.13, 0.96, 10.87], [1.24, 5.96, 10.95], [3.43, 1.65, 12.22], [3.68, 6.71, 12.22], [2.37, 5.06, 12.41], [0.0, 0.0, 12.41], [1.31, 8.46, 12.59], [1.06, 3.4, 12.59], [4.7, 7.32, 13.89], [2.41, 2.26, 13.89], [2.02, 9.16, 13.89], [0.35, 4.11, 13.89], [1.05, 5.61, 13.89], [1.32, 0.55, 13.89], [3.64, 9.19, 13.89], [3.47, 4.13, 13.89], [1.06, 3.4, 15.19], [1.31, 8.46, 15.19], [0.0, 0.0, 15.38], [2.37, 5.06, 15.38], [3.68, 6.71, 15.56], [3.43, 1.65, 15.56], [0.04, 2.8, 16.86], [2.33, 7.85, 16.86], [2.72, 0.95, 16.86], [4.39, 6.01, 16.86], [3.69, 4.51, 16.86], [3.42, 9.57, 16.86], [1.1, 0.93, 16.86], [1.27, 5.98, 16.86], [3.43, 1.65, 18.16], [3.68, 6.71, 18.16], [2.37, 5.06, 18.35], [0.0, 0.0, 18.35], [1.31, 8.46, 18.53], [1.06, 3.4, 18.53], [4.7, 7.32, 19.83], [2.41, 2.26, 19.83], [2.02, 9.16, 19.83], [0.35, 4.11, 19.83], [1.05, 5.61, 19.83], [1.32, 0.55, 19.83], [3.64, 9.19, 19.83], [3.47, 4.13, 19.83], [1.06, 3.4, 21.13], [1.31, 8.46, 21.13], [0.0, 0.0, 21.32], [2.37, 5.06, 21.32], [3.68, 6.71, 21.5], [3.43, 1.65, 21.5], [0.06, 2.78, 22.78], [2.34, 7.89, 22.8], [2.74, 0.95, 22.83], [4.39, 5.99, 22.78], [3.69, 4.49, 22.79], [3.46, 9.58, 22.85], [1.13, 0.94, 22.83], [1.26, 5.99, 22.81], [3.47, 1.69, 24.11], [3.65, 6.68, 24.07], [2.39, 5.03, 24.3], [0.03, 0.07, 24.45], [1.34, 8.51, 24.46], [1.08, 3.46, 24.42], [0.04, 7.39, 25.49], [2.37, 2.28, 25.74], [2.06, 9.13, 25.84], [0.34, 4.1, 25.74], [1.0, 5.62, 25.77], [1.49, 0.52, 25.82], [3.67, 9.02, 25.86], [3.47, 4.16, 25.83], [0.95, 3.15, 26.91], [1.36, 8.06, 26.93], [2.15, 6.26, 27.27], [0.16, 3.6, 39.24], [3.68, 7.27, 39.49], [1.38, 4.98, 39.49], [2.53, 6.12, 38.13], [3.76, 4.63, 38.08], [1.29, 7.62, 38.08], [0.16, 3.6, 36.79], [3.65, 7.15, 36.8], [1.4, 5.1, 36.8], [2.53, 6.12, 35.56], [3.8, 4.61, 35.38], [1.25, 7.63, 35.38], [0.16, 3.59, 33.98], [3.64, 7.14, 33.98], [1.41, 5.1, 33.98], [2.53, 6.13, 32.53], [3.78, 4.62, 32.63], [1.25, 7.65, 32.59], [0.15, 3.59, 31.27], [3.67, 7.15, 31.26], [1.39, 5.08, 31.28], [2.52, 6.11, 30.04], [3.75, 4.61, 29.96], [1.28, 7.63, 29.87], [0.09, 3.56, 28.73], [3.63, 7.1, 28.39], [1.4, 5.12, 28.65], [0.16, 8.65, 39.24], [3.68, 2.21, 39.49], [1.38, 10.03, 39.49], [2.53, 1.07, 38.13], [3.76, 9.69, 38.08], [1.29, 2.56, 38.08], [0.16, 8.65, 36.79], [3.65, 2.09, 36.8], [1.4, 0.04, 36.8], [2.53, 1.07, 35.56], [3.8, 9.67, 35.38], [1.25, 2.58, 35.38], [0.16, 8.65, 33.98], [3.64, 2.09, 33.98], [1.41, 0.04, 33.98], [2.52, 1.06, 32.51], [3.78, 9.66, 32.6], [1.26, 2.56, 32.62], [0.15, 8.66, 31.22], [3.65, 2.09, 31.24], [1.38, 0.03, 31.26], [2.5, 1.06, 29.95], [3.71, 9.64, 29.87], [1.26, 2.57, 29.88], [0.18, 8.68, 28.67], [3.6, 2.2, 28.59], [1.3, 0.01, 28.67]], "largest_force_eV_per_A": 0.028}, "notes_on_the_results": {"warnings": ["Mg₂SiO₄'s bare levels, and so the dipole, are those of its partly filled plane, and may be far from a real surface's. So may the line-up, where the crystals hardly bond.", "The joined cell has rearranged, moving an atom of Mg in Mg₂SiO₄ by 1.2 Å, and another search could end elsewhere."]}, "run_times": ["structure search with the learned potential PET-MAD and D3 (152 atoms): 637 s on 16 vCPUs (AMD EPYC).", "r²SCAN+rVV10 potentials and edges of a bulk crystal in our DFT code (28 atoms): 7 s on 16 vCPUs (Intel Xeon).", "HSE06 band edges of a bulk crystal in our DFT code (28 atoms): 14 s on 16 vCPUs (Intel Xeon).", "r²SCAN+rVV10 relaxation of a slab in our DFT code, 3 runs (54 to 152 atoms): 75 to 719 s each on 16 vCPUs (Intel Xeon).", "r²SCAN+rVV10 single point of a slab in our DFT code, 3 runs (54 to 152 atoms): 58 to 479 s each on 16 vCPUs (Intel Xeon)."]}